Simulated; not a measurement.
{"property": "local vibrational modes of a defect", "host": "bixbyite Y₂O₃", "formula": "Y2O3", "defect": "Al on a site of Y", "symbol": "Al_Y", "charge": "+1", "space_group_of_the_host": "Ia-3", "series": ["Local modes of an atom on a site of Y in bixbyite Y₂O₃", "Local modes of Al_Y in bixbyite Y₂O₃, by charge", "Local modes of Al_Y(+1) across hosts"], "method": "Every value is calculated by DFT, and not measured, in the plane-wave PAW program VASP 6.6.1, and is in the meta-GGA r²SCAN unless it's under another method's name. The cell has 80 sites, on the lattice of r²SCAN in our DFT code, with one mean-value k-point, a cutoff of 500 eV and the PAW files Al, O_GW_new and Y_sv. Its charge has a uniform background, and its forces no correction for that. Each run began with a rough one in PBEsol, from neutral atoms, whose mismatch in charge can set off a BRMIX warning there. The form and spin that it starts from were the lowest at this charge in HSE06, in a search of many sites, shapes and spins in our DFT code, on an earlier build, in which this charge is stable for some Fermi levels. That leaves out states whose carrier spreads into the host's bands. Such a search misses a lower form in about 4% of cases. r²SCAN relaxed that start, and moved the light atom (Al#1) by ±0.02 Å along three axes. The other force constants began as the perfect supercell's in r²SCAN, with guessed springs for new bonds. Those that a local mode needs were then calculated, by further moves along it, until at least 95% of it lay along calculated moves. That analysis is by our own code. To compare methods, the screened hybrid HSE06 and the GGAs PBEsol and RPBE were each set to relax the defect in that cell, and to move it there along the highest of those modes, up to three (only the highest of a degenerate set), allowing for a small change in their shape. All keep that one lattice. Each method's own would change its values. There is no dispersion term, spin–orbit coupling, temperature or zero-point expansion of the lattice.", "lab_check": "For modes of heavier atoms, r²SCAN passed a check against 45 measured lines in semiconductors, with none in an oxide. It found no mode for one. Its harmonic values of the rest were 2.0% off on average and 9% at worst, and its changes between defects in one host were 8% off, with the right sign in 269 of the 270 that were over 3%. HSE06 was about 2% off, and PBEsol and RPBE 3 to 4% too low. Over both H and heavier atoms, 45 isotope shifts were 4.6% off. Most of the measured lines were read in abstracts, reviews and tables, and no mode in a gap of the host's bands was among them.", "known_error": "In 95 defects in oxides, nitrides and other crystals with wide gaps, a cell of about twice this size changed local modes by 0.5% on average and 2.6% at most, but for one that relaxed otherwise. A 2×2×2 k-mesh changed those of about 120 defects by 0.2% on average and 3% at most. Harder PAW files at 950 eV changed 115 defects' modes by 0.5% on average and 7% at most. Moving every atom changed three defects' by at most 0.2%. A mode near a band's edge can count as local in one cell and not in another, and one can be missed if it's weakly localised, above all in a gap, or if it lies mostly on a displaced neighbour. Under 1,000 cm⁻¹ HSE06's values, which come from its forces, are now and then rough. ", "definitions": "A local mode here lies outside the perfect crystal's phonon bands (over 1% above their top, or in a gap and 2.5% clear of them), and has at least 30% of its kinetic energy on the light atoms and their neighbours. The defect's other atoms may have modes of their own, which are given apart, and only where they were calculated and lie over 2% above the bands. The point group is that of the atoms within about 3 Å of the defect, to 0.05 Å. Modes that it makes degenerate are given as one, at their mean, since the cell's shape and its k-points can split them, and can lower the point group too. Wavenumbers are harmonic unless they're called anharmonic, and are for each element's commonest isotope. Whether a mode shows in infrared absorption or Raman scattering isn't calculated. A light atom's force constants and own wavenumbers are with every other atom held, along its three principal axes, and aren't lines of a spectrum. Its quartiles are those of the wavenumbers among which its kinetic energy along that axis is shared once all atoms move. Inside the host's bands these are rough, since they rest mostly on the perfect crystal's force constants, and are no sharp lines. A small v is a vacancy.", "structure_in_r²SCAN": {"shape": "One Al lies on a 6-fold site of Y, with 4 O at 1.83 to 1.87 Å.", "point_group": "C1, but within 0.15 Å of C2", "atoms_Å": {"Al#1": "0.000 0.000 0.000", "O#2": "1.171 -0.926 1.052", "O#3": "1.148 0.993 -1.044", "O#4": "-0.898 -1.067 -1.246", "O#5": "-0.895 1.180 1.142", "O#6": "-1.688 -1.643 1.478", "O#7": "-1.700 1.745 -1.382"}, "largest_force_left_eV/Å": 0.01}, "electrons_in_r²SCAN": {"net_spin_μB": 1, "moments_in_the_atoms'_spheres_μB": {"O#5": 0.17, "O#7": 0.54}, "least_gap_within_one_spin_at_the_k_point_eV": 0.43, "energies_of_other_net_spins_above_it_unrelaxed_eV": {"3 μB": 4.77}}, "top_of_the_host's_phonon_bands_in_r²SCAN": "619 cm⁻¹, from the force constants of a perfect cell of 160 sites. Those lack the long-range field of the longest longitudinal optical waves, which may lie higher, or in a gap. Without that field a gap among the optical bands can also close, and a mode in it then isn't listed.", "local_modes": [{"r²SCAN_wavenumber_cm⁻¹": 646, "degeneracy": 1, "lies": "4% above the host's phonon bands, but so near them that the longest longitudinal optical waves, which the cell lacks, may reach it", "motion": "It mainly stretches O#2–Al#1.", "shares_of_its_kinetic_energy": {"O#2": 0.44, "Al#1": 0.16, "O#6": 0.08, "O#3": 0.02}, "moves_for_a_longest_of_1": {"Al#1": "-0.35 0.16 -0.27", "O#2": "0.62 -0.53 0.58", "O#3": "0.16 0.11 -0.11", "O#4": "0.06 0.03 0.01", "O#5": "-0.03 0.04 0.08", "O#6": "0.22 0.05 0.37"}, "changes_of_bonds_with_those_moves": {"Al#1–O#2": 1.46, "Al#1–O#3": 0.2, "Al#1–O#4": -0.31}, "isotopes_in_r²SCAN": [{"change": "¹⁸O in place of ¹⁶O at O#2", "wavenumber_cm⁻¹": 634, "shift_cm⁻¹": -12.3}], "by_method_cm⁻¹": {"r²SCAN": 646, "HSE06": 648, "PBEsol": 595, "RPBE": 614}, "methods'_range_as_%_of_their_mean": 8.4}], "light_atoms_in_r²SCAN": [{"atom": "Al#1", "neighbours_Å": {"O#2": 1.826, "O#3": 1.843, "O#5": 1.87, "O#4": 1.87}, "principal_axes": [{"axis": "-0.72 0.37 -0.59", "force_constant_eV/Å²": 19.0, "own_wavenumber_cm⁻¹": 438, "quartiles_cm⁻¹": [280, 410, 530]}, {"axis": "-0.23 0.68 0.70", "force_constant_eV/Å²": 16.3, "own_wavenumber_cm⁻¹": 405, "quartiles_cm⁻¹": [220, 390, 530]}, {"axis": "0.66 0.64 -0.40", "force_constant_eV/Å²": 15.5, "own_wavenumber_cm⁻¹": 395, "quartiles_cm⁻¹": [200, 350, 490]}]}], "bonds_by_method_Å": {"mean from Al#1 to O#2, O#3, O#5 and O#4": {"r²SCAN": 1.852, "HSE06": 1.857, "PBEsol": 1.87, "RPBE": 1.866}}, "host_crystal": {"primitive_cell_Å": ["5.3045 5.3045 5.3045", "5.3045 -5.3045 -5.3045", "-5.3045 5.3045 -5.3045"], "supercell_matrices": {"80 sites": [[1, 0, 1], [0, 1, 1], [-1, -1, 0]]}}, "run_times": ["r²SCAN relaxation, force constants and local modes, in VASP, in the small cell (80 atoms): 7,017 s on 16 vCPUs (Intel Xeon).", "HSE06 relaxation and displacements, in VASP, in the small cell (80 atoms): 5,535 s on 32 vCPUs (AMD EPYC).", "PBEsol relaxation and displacements, in VASP, in the small cell (80 atoms): 1,282 s on 16 vCPUs (AMD EPYC).", "RPBE relaxation and displacements, in VASP, in the small cell (80 atoms): 1,362 s on 16 vCPUs (AMD EPYC).", "r²SCAN single point at another spin, in VASP, in the small cell (80 atoms): 471 s on 16 vCPUs (AMD EPYC)."]}